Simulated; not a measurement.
{"property": "local vibrational modes of a defect", "host": "Hf₀.₅Zr₀.₅O₂ in hafnia's polar orthorhombic form, with Hf and Zr in alternate (001) planes", "formula": "HfZrO4", "defect": "N on a site of O paired with Ta on a site of Hf", "symbol": "N_O–Ta_Hf", "charge": "0", "space_group_of_the_host": "Pc", "series": ["Local modes of N on a site of O paired with another defect, in Hf₀.₅Zr₀.₅O₂ in hafnia's polar orthorhombic form, with Hf and Zr in alternate (001) planes", "Local modes of N_O–Ta_Hf in Hf₀.₅Zr₀.₅O₂ in hafnia's polar orthorhombic form, with Hf and Zr in alternate (001) planes, by charge", "Local modes of N_O–Ta_Hf(0) across hosts"], "method": "Every value is calculated by DFT, and not measured, in the plane-wave PAW program VASP 6.6.1, and is in the meta-GGA r²SCAN unless it's under another method's name. The cell has 96 sites, on the lattice of r²SCAN in our DFT code, with one mean-value k-point, a cutoff of 500 eV and the PAW files Hf_sv_GW, N_GW_new, O_GW_new, Ta_sv_GW and Zr_sv_GW. Each run began with a rough one in PBEsol. The form and spin that it starts from were the lowest at this charge in HSE06, in a search of many sites, shapes and spins in our DFT code, on an earlier build, in which this charge is stable for some Fermi levels. That leaves out states whose carrier spreads into the host's bands. Such a search misses a lower form in about 4% of cases. r²SCAN relaxed that start, and moved the light atom (N#1) by ±0.02 Å along three axes. The other force constants began as the perfect supercell's in r²SCAN, with guessed springs for new bonds. Those that a local mode needs were then calculated, by further moves along it, until at least 95% of it lay along calculated moves. That analysis is by our own code. To compare methods, the screened hybrid HSE06 and the GGAs PBEsol and RPBE were each set to relax the defect in that cell, and to move it there along the highest of those modes, up to three (only the highest of a degenerate set), allowing for a small change in their shape. All keep that one lattice. Each method's own would change its values. There is no dispersion term, spin–orbit coupling, temperature or zero-point expansion of the lattice.", "lab_check": "For modes of heavier atoms, r²SCAN passed a check against 45 measured lines in semiconductors, with none in an oxide. It found no mode for one. Its harmonic values of the rest were 2.0% off on average and 9% at worst, and its changes between defects in one host were 8% off, with the right sign in 269 of the 270 that were over 3%. HSE06 was about 2% off, and PBEsol and RPBE 3 to 4% too low. Over both H and heavier atoms, 45 isotope shifts were 4.6% off. Most of the measured lines were read in abstracts, reviews and tables, and no mode in a gap of the host's bands was among them.", "known_error": "In 95 defects in oxides, nitrides and other crystals with wide gaps, a cell of about twice this size changed local modes by 0.5% on average and 2.6% at most, but for one that relaxed otherwise. A 2×2×2 k-mesh changed those of about 120 defects by 0.2% on average and 3% at most. Harder PAW files at 950 eV changed 115 defects' modes by 0.5% on average and 7% at most. Moving every atom changed three defects' by at most 0.2%. A mode near a band's edge can count as local in one cell and not in another, and one can be missed if it's weakly localised, above all in a gap, or if it lies mostly on a displaced neighbour. Under 1,000 cm⁻¹ HSE06's values, which come from its forces, are now and then rough. ", "definitions": "A local mode here lies outside the perfect crystal's phonon bands (over 1% above their top, or in a gap and 2.5% clear of them), and has at least 30% of its kinetic energy on the light atoms and their neighbours. The defect's other atoms may have modes of their own, which are given apart, and only where they were calculated and lie over 2% above the bands. The point group is that of the atoms within about 3 Å of the defect, to 0.05 Å. Modes that it makes degenerate are given as one, at their mean, since the cell's shape and its k-points can split them, and can lower the point group too. Wavenumbers are harmonic unless they're called anharmonic, and are for each element's commonest isotope. Whether a mode shows in infrared absorption or Raman scattering isn't calculated. A light atom's force constants and own wavenumbers are with every other atom held, along its three principal axes, and aren't lines of a spectrum. Its quartiles are those of the wavenumbers among which its kinetic energy along that axis is shared once all atoms move. Inside the host's bands these are rough, since they rest mostly on the perfect crystal's force constants, and are no sharp lines. A small v is a vacancy.", "structure_in_r²SCAN": {"shape": "One Ta lies on a 7-fold site of Hf, with 6 O at 1.97 to 2.21 Å and 1 N at 1.98 Å. One N lies on a 4-fold site of O, with 1 Ta at 1.98 Å, 2 Zr at 2.12 to 2.22 Å, 1 Hf at 2.25 Å and 5 O at 2.50 to 2.72 Å. Those two atoms are 1.98 Å apart.", "point_group": "C1", "atoms_Å": {"N#1": "0.000 0.000 0.000", "Ta#2": "-0.974 1.254 1.179", "Zr#3": "-1.311 -1.032 -1.303", "Zr#4": "1.269 1.279 -1.304", "Hf#5": "1.608 -1.021 1.193", "O#6": "0.694 2.333 0.560", "O#7": "0.235 -0.042 2.498", "O#8": "-2.594 0.340 -0.017", "O#9": "0.241 -0.063 -2.621", "O#10": "-1.874 2.882 0.517"}, "largest_force_left_eV/Å": 0.002}, "electrons_in_r²SCAN": {"net_spin_μB": 0, "least_gap_within_one_spin_at_the_k_point_eV": 4.21, "energies_of_other_net_spins_above_it_unrelaxed_eV": {"2 μB": 4.13}}, "top_of_the_host's_phonon_bands_in_r²SCAN": "784 cm⁻¹, from the force constants of a perfect cell of 144 sites. Those lack the long-range field of the longest longitudinal optical waves, which may lie higher, or in a gap. Without that field a gap among the optical bands can also close, and a mode in it then isn't listed.", "local_modes": [{"r²SCAN_wavenumber_cm⁻¹": 798, "degeneracy": 1, "lies": "2% above the host's phonon bands, but so near them that the longest longitudinal optical waves, which the cell lacks, may reach it", "shares_of_its_kinetic_energy": {"N#1": 0.5, "O#6": 0.18, "O#10": 0.08, "O#7": 0.03, "O#8": 0.02}, "moves_for_a_longest_of_1": {"N#1": "0.05 -0.63 -0.78", "O#6": "0.34 0.44 0.03", "O#7": "0.07 -0.08 0.19", "O#8": "-0.11 -0.05 -0.16", "O#9": "-0.05 -0.02 0.11", "O#10": "-0.18 0.29 -0.12"}, "changes_of_bonds_with_those_moves": {"N#1–Ta#2": 0.9, "N#1–Zr#3": -0.79, "N#1–Zr#4": -0.13, "N#1–O#6": 1.26, "N#1–O#7": 0.96, "N#1–O#8": 0.22, "N#1–O#9": -0.91}, "isotopes_in_r²SCAN": [{"change": "¹⁵N in place of ¹⁴N at N#1", "no_value": "It then mixes with other modes, or no longer counts as local."}, {"change": "¹⁸O in place of ¹⁶O at O#6", "no_value": "It then mixes with other modes, or no longer counts as local."}], "by_method_cm⁻¹": {"r²SCAN": 798, "HSE06": 806, "PBEsol": 774, "RPBE": 783}, "methods'_range_as_%_of_their_mean": 4.1}], "light_atoms_in_r²SCAN": [{"atom": "N#1", "neighbours_Å": {"Ta#2": 1.978, "Zr#3": 2.117, "Zr#4": 2.224, "Hf#5": 2.248, "O#6": 2.498, "O#7": 2.51, "O#8": 2.616, "O#9": 2.633}, "principal_axes": [{"axis": "0.04 -0.60 -0.80", "force_constant_eV/Å²": 25.5, "own_wavenumber_cm⁻¹": 703, "quartiles_cm⁻¹": [610, 780, 800]}, {"axis": "-1.00 -0.04 -0.02", "force_constant_eV/Å²": 19.3, "own_wavenumber_cm⁻¹": 612, "quartiles_cm⁻¹": [510, 610, 720]}, {"axis": "0.02 -0.80 0.60", "force_constant_eV/Å²": 13.8, "own_wavenumber_cm⁻¹": 517, "quartiles_cm⁻¹": [410, 490, 590]}]}], "bonds_by_method_Å": {"N#1–Ta#2": {"r²SCAN": 1.978, "HSE06": 1.966, "PBEsol": 1.98, "RPBE": 1.991}}, "host_crystal": {"primitive_cell_Å": ["0.0000 5.0511 0.0000", "-0.0077 0.0000 5.0781", "5.2654 0.0000 -0.0080"], "supercell_matrices": {"96 sites": [[0, 0, 2], [1, 2, 0], [-2, 0, 1]]}}, "run_times": ["r²SCAN relaxation, force constants and local modes, in VASP, in the small cell (96 atoms): 2,562 s on 16 vCPUs (AMD EPYC).", "HSE06 relaxation and displacements, in VASP, in the small cell (96 atoms): 4,971 s on 32 vCPUs (AMD EPYC).", "PBEsol relaxation and displacements, in VASP, in the small cell (96 atoms): 363 s on 16 vCPUs (AMD EPYC).", "RPBE relaxation and displacements, in VASP, in the small cell (96 atoms): 1,031 s on 16 vCPUs (Intel Xeon).", "r²SCAN single point at another spin, in VASP, in the small cell (96 atoms): 331 s on 16 vCPUs (AMD EPYC)."]}